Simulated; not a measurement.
{"series": "Local modes of C_S–v_S(-1) across hosts", "what_changes": "the host", "about": "These values are gathered from the members' own records, and the series may have further members that aren't given here. A pair of members is compared in the methods that have both. The methods disagree on it if two put it in opposite orders, each by more than any stated margin, and it's otherwise too close to tell if one is within that margin. Signs are counted likewise. A percentage is null where the mean size is within the margin. Agreement between methods doesn't show that they're right.", "quantities": [{"quantity": "the harmonic wavenumber of the highest local vibrational mode of the defect's light atoms and their neighbours, in cm⁻¹", "methods_and_checks": ["Plane-wave PAW DFT in VASP, by finite displacements, in cells of 64 to 224 sites. Each method relaxes the defect itself, on one fixed lattice. A mode counts as local only outside the host's phonon bands, so a defect with none may still vibrate faster than one whose mode lies in a gap between them. Another method's value is for the mode that is highest in r²SCAN, though it may not be that method's own highest. It's r²SCAN's value times their ratio, which may be from a smaller cell or fewer k-points. A small v is a vacancy. For modes of heavier atoms, r²SCAN passed a check against 45 measured lines in semiconductors, with none in an oxide. It found no mode for one. Its harmonic values of the rest were 2.0% off on average and 9% at worst, and its changes between defects in one host were 8% off, with the right sign in 269 of the 270 that were over 3%. HSE06 was about 2% off, and PBEsol and RPBE 3 to 4% too low."], "members": [{"member": "bulk 2H-MoS₂", "note": "In r²SCAN it lies 54% above the host's phonon bands. The light atom with the largest share is C (93%), which is nearest to Mo at 1.96 Å and Mo at 1.96 Å.", "r²SCAN": 732.0, "HSE06": 739.0, "PBEsol": 718.0, "RPBE": 715.0}, {"member": "bulk 2H-WS₂", "note": "In r²SCAN it lies 73% above the host's phonon bands. The light atom with the largest share is C (96%), which is nearest to W at 1.96 Å and W at 1.97 Å.", "r²SCAN": 776.0, "HSE06": 784.0, "PBEsol": 764.0, "RPBE": 760.0}], "agreement": {"margin": 10.0, "all methods": {"on_each_member's_sign": {"agree": 2, "disagree": 0}, "on_each_pair's_order": {"agree": 1, "disagree": 0}}, "HSE06 against r²SCAN": {"on_each_member's_sign": {"agree": 2, "disagree": 0}, "on_each_pair's_order": {"agree": 1, "disagree": 0}, "mean_difference": 7.5, "mean_absolute_difference_as_percent_of_the_mean_size": 1.0, "mean_absolute_difference_in_changes_between_members_as_percent_of_their_mean_size": 2.3}, "PBEsol against r²SCAN": {"on_each_member's_sign": {"agree": 2, "disagree": 0}, "on_each_pair's_order": {"agree": 1, "disagree": 0}, "mean_difference": -13.0, "mean_absolute_difference_as_percent_of_the_mean_size": 1.7, "mean_absolute_difference_in_changes_between_members_as_percent_of_their_mean_size": 4.5}, "RPBE against r²SCAN": {"on_each_member's_sign": {"agree": 2, "disagree": 0}, "on_each_pair's_order": {"agree": 1, "disagree": 0}, "mean_difference": -16.5, "mean_absolute_difference_as_percent_of_the_mean_size": 2.2, "mean_absolute_difference_in_changes_between_members_as_percent_of_their_mean_size": 2.3}}}]}